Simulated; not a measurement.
{"series": "Adsorption of SiH2Cl2 on amorphous Al₂O₃", "what_changes": "how the surface is ended", "about": "These values are gathered from the members' own records, and the series may have further members that aren't given here. A pair of members is compared in the methods that have both. The methods disagree on it if two put it in opposite orders, each by more than any stated margin, and it's otherwise too close to tell if one is within that margin. Signs are counted likewise. A percentage is null where the mean size is within the margin. Agreement between methods doesn't show that they're right.", "quantities": [{"quantity": "adsorption energy, in eV", "methods_and_checks": ["Plane-wave PAW DFT, with one adsorbate in a periodic slab's cell. A learned potential proposed the poses, r²SCAN+rVV10 relaxed the best, and the other functionals took its lowest structure, which they relaxed again on metals and left as it was elsewhere, so another form may be lower in them. Each value is for the lowest structure found in which the adsorbate stays whole, counted from the clean slab and the free adsorbate, and is negative for binding. A member that reacted in every start, or in effect in its lowest structure, is missing. Reactions weren't searched for and no barrier was calculated, so a member with no remark on a lower product may be only metastable too. Members can also differ in their cell, as each one's coverage shows, and unlike surfaces in their slab's thickness and in how fully they're ended."], "members": [{"member": "bare amorphous Al₂O₃", "note": "0.9 per nm²; Cl bonded to the surface's Al at 2.48 Å; the search also met a lower product of a reaction, at -2.54 eV in r²SCAN+rVV10; its class is unchecked against measurements. ", "rev-vdW-DF2": -0.58, "RPBE-D3": -0.56, "HSE06-D3": -0.73, "ωB97M-V": -0.67}, {"member": "amorphous Al₂O₃ with 7.2 F per nm²", "note": "0.9 per nm²; Cl bonded to the surface's Al at 2.52 Å; counted from a metastable form of the clean slab; its class is unchecked against measurements", "r²SCAN+rVV10": -0.73, "RPBE-D3": -0.62, "HSE06-D3": -0.8, "ωB97M-V": -0.77}, {"member": "amorphous Al₂O₃ with 7.2 OH per nm²", "note": "0.9 per nm²; Si bonded to the surface's O at 1.87 Å, hydrogen-bonded, with 1 O–H bond of the slab opened; counted from a metastable form of the clean slab; its class is unchecked against measurements", "r²SCAN+rVV10": -1.12, "rev-vdW-DF2": -0.94, "RPBE-D3": -0.93, "HSE06-D3": -1.24, "ωB97M-V": -1.15}]}]}